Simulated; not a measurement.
{"series": "Wet etching by HF with H₃O⁺, with 3 further water molecules: Si–H, with F or GeH₃ on the centre", "what_changes": "the number of GeH₃ groups on the centre", "about": "These values are gathered from the members' own records, and the series may have further members that aren't given here. A pair of members is compared in the methods that have both. The methods disagree on it if two put it in opposite orders, each by more than any stated margin, and it's otherwise too close to tell if one is within that margin. Signs are counted likewise. A percentage is null where the mean size is within the margin. Agreement between methods doesn't show that they're right.", "quantities": [{"quantity": "the free-energy barrier at 25 °C, in kJ/mol, as the largest rise from the separate reactants, their complex or an intermediate", "methods_and_checks": ["Each cluster is a free molecule, whose name gives the bond that breaks after a dash, or as atoms 1 and 2 of its SMILES, and one step's rate isn't a film's etch rate. The functionals' values are def2-TZVPD single points by PySCF 2.15.1, in SMD water unless another continuum is named, on B3LYP-D4's structures, which a learned potential proposed, and with B3LYP-D4's vibrations. Any CCSD(T) is Psi4 1.11's DLPNO, with MP2's correction to the basis limit and ωB97M-V's solvation. The separate reactants are the cluster alone, and the etchant with its waters, each at 1 mol/L but for water, which is pure. Every method's barrier is along the path whose top is the lowest found by ωB97M-V, though it may start from a minimum beside that path, and every method's highest free energy is on that same path, which needn't be the lowest by the other methods. These calculations missed their check against measurements. ωB97M-V's barriers are 13 kJ/mol (17%) off on average for molecules in water, and order 49 of 53 clearly different pairs rightly, but its differences are about as far off as the measured ones are large. Against films' etch rates it's 27 kJ/mol (30%) off for Si, Ge and their compounds, and 44 (54%) too low for metals' oxides. It orders only 24 of 35 clear pairs of films rightly, and wrongly makes nitride faster than silica in dilute HF, and Ge slower than Si in H₂O₂.", "The etchant's parts start together, and the cost of bringing them together from a dilute bath is left out."], "members": [{"member": "SiF₃–H", "note": "Associative. Its zero leaves out the coming together of HF and H₃O⁺ from a dilute bath, whose free energy is +21 kJ/mol by ωB97M-V at 1 mol/L, from three waters round each.", "ωB97M-V": 71.9, "PBE0-D3(BJ)": 79.5, "r²SCAN-D4": 63.3, "LC-ωPBE-D3(BJ)": 76.5, "CCSD(T)": 81.9, "ωB97M-V in C-PCM": 94.0}, {"member": "Si(GeH₃)₃–H", "note": "Direct. Its zero leaves out the coming together of HF and H₃O⁺ from a dilute bath, whose free energy is +21 kJ/mol by ωB97M-V at 1 mol/L, from three waters round each.", "ωB97M-V": 108.8, "PBE0-D3(BJ)": 108.6, "r²SCAN-D4": 99.2, "LC-ωPBE-D3(BJ)": 111.8, "ωB97M-V in C-PCM": 128.2}], "agreement": {"margin": 4.0, "all methods": {"on_each_member's_sign": {"agree": 2, "disagree": 0}, "on_each_pair's_order": {"agree": 1, "disagree": 0}}, "PBE0-D3(BJ) against ωB97M-V": {"on_each_member's_sign": {"agree": 2, "disagree": 0}, "on_each_pair's_order": {"agree": 1, "disagree": 0}, "mean_difference": 3.7, "mean_absolute_difference_as_percent_of_the_mean_size": 4.3, "mean_absolute_difference_in_changes_between_members_as_percent_of_their_mean_size": 21.1}, "r²SCAN-D4 against ωB97M-V": {"on_each_member's_sign": {"agree": 2, "disagree": 0}, "on_each_pair's_order": {"agree": 1, "disagree": 0}, "mean_difference": -9.1, "mean_absolute_difference_as_percent_of_the_mean_size": 10.1, "mean_absolute_difference_in_changes_between_members_as_percent_of_their_mean_size": 2.7}, "LC-ωPBE-D3(BJ) against ωB97M-V": {"on_each_member's_sign": {"agree": 2, "disagree": 0}, "on_each_pair's_order": {"agree": 1, "disagree": 0}, "mean_difference": 3.8, "mean_absolute_difference_as_percent_of_the_mean_size": 4.2, "mean_absolute_difference_in_changes_between_members_as_percent_of_their_mean_size": 4.3}, "ωB97M-V in C-PCM against ωB97M-V": {"on_each_member's_sign": {"agree": 2, "disagree": 0}, "on_each_pair's_order": {"agree": 1, "disagree": 0}, "mean_difference": 20.7, "mean_absolute_difference_as_percent_of_the_mean_size": 23.0, "mean_absolute_difference_in_changes_between_members_as_percent_of_their_mean_size": 7.3}}}, {"quantity": "the path's highest free energy above the separate reactants at 25 °C, in kJ/mol", "methods_and_checks": ["Each cluster is a free molecule, whose name gives the bond that breaks after a dash, or as atoms 1 and 2 of its SMILES, and one step's rate isn't a film's etch rate. The functionals' values are def2-TZVPD single points by PySCF 2.15.1, in SMD water unless another continuum is named, on B3LYP-D4's structures, which a learned potential proposed, and with B3LYP-D4's vibrations. Any CCSD(T) is Psi4 1.11's DLPNO, with MP2's correction to the basis limit and ωB97M-V's solvation. The separate reactants are the cluster alone, and the etchant with its waters, each at 1 mol/L but for water, which is pure. Every method's barrier is along the path whose top is the lowest found by ωB97M-V, though it may start from a minimum beside that path, and every method's highest free energy is on that same path, which needn't be the lowest by the other methods. These calculations missed their check against measurements. ωB97M-V's barriers are 13 kJ/mol (17%) off on average for molecules in water, and order 49 of 53 clearly different pairs rightly, but its differences are about as far off as the measured ones are large. Against films' etch rates it's 27 kJ/mol (30%) off for Si, Ge and their compounds, and 44 (54%) too low for metals' oxides. It orders only 24 of 35 clear pairs of films rightly, and wrongly makes nitride faster than silica in dilute HF, and Ge slower than Si in H₂O₂.", "The etchant's parts start together, and the cost of bringing them together from a dilute bath is left out."], "members": [{"member": "SiF₃–H", "ωB97M-V": 71.9, "PBE0-D3(BJ)": 79.5, "r²SCAN-D4": 63.3, "LC-ωPBE-D3(BJ)": 76.5, "CCSD(T)": 81.9, "ωB97M-V in C-PCM": 94.0}, {"member": "Si(GeH₃)₃–H", "ωB97M-V": 108.8, "PBE0-D3(BJ)": 108.6, "r²SCAN-D4": 99.2, "LC-ωPBE-D3(BJ)": 111.8, "ωB97M-V in C-PCM": 128.2}], "agreement": {"margin": 4.0, "all methods": {"on_each_member's_sign": {"agree": 2, "disagree": 0}, "on_each_pair's_order": {"agree": 1, "disagree": 0}}, "PBE0-D3(BJ) against ωB97M-V": {"on_each_member's_sign": {"agree": 2, "disagree": 0}, "on_each_pair's_order": {"agree": 1, "disagree": 0}, "mean_difference": 3.7, "mean_absolute_difference_as_percent_of_the_mean_size": 4.3, "mean_absolute_difference_in_changes_between_members_as_percent_of_their_mean_size": 21.1}, "r²SCAN-D4 against ωB97M-V": {"on_each_member's_sign": {"agree": 2, "disagree": 0}, "on_each_pair's_order": {"agree": 1, "disagree": 0}, "mean_difference": -9.1, "mean_absolute_difference_as_percent_of_the_mean_size": 10.1, "mean_absolute_difference_in_changes_between_members_as_percent_of_their_mean_size": 2.7}, "LC-ωPBE-D3(BJ) against ωB97M-V": {"on_each_member's_sign": {"agree": 2, "disagree": 0}, "on_each_pair's_order": {"agree": 1, "disagree": 0}, "mean_difference": 3.8, "mean_absolute_difference_as_percent_of_the_mean_size": 4.2, "mean_absolute_difference_in_changes_between_members_as_percent_of_their_mean_size": 4.3}, "ωB97M-V in C-PCM against ωB97M-V": {"on_each_member's_sign": {"agree": 2, "disagree": 0}, "on_each_pair's_order": {"agree": 1, "disagree": 0}, "mean_difference": 20.7, "mean_absolute_difference_as_percent_of_the_mean_size": 23.0, "mean_absolute_difference_in_changes_between_members_as_percent_of_their_mean_size": 7.3}}}]}